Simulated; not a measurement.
{"series": "Adsorption of trimethylsilyl compounds, Me3SiX, on Ge(100)-(2×1), with one Cl on each dimer atom", "what_changes": "the group X", "about": "These values are gathered from the members' own records, and the series may have further members that aren't given here. A pair of members is compared in the methods that have both. The methods disagree on it if two put it in opposite orders, each by more than any stated margin, and it's otherwise too close to tell if one is within that margin. Signs are counted likewise. A percentage is null where the mean size is within the margin. Agreement between methods doesn't show that they're right.", "quantities": [{"quantity": "adsorption energy, in eV", "methods_and_checks": ["Plane-wave PAW DFT, with one adsorbate in a periodic slab's cell. A learned potential proposed the poses, r²SCAN+rVV10 relaxed the best, and the other functionals took its lowest structure, which they relaxed again on metals and left as it was elsewhere, so another form may be lower in them. Each value is for the lowest structure found in which the adsorbate stays whole, counted from the clean slab and the free adsorbate, and is negative for binding. A member that reacted in every start, or in effect in its lowest structure, is missing. Reactions weren't searched for and no barrier was calculated, so a member with no remark on a lower product may be only metastable too. Members can also differ in their cell, as each one's coverage shows, and unlike surfaces in their slab's thickness and in how fully they're ended."], "members": [{"member": "SiHMe3", "note": "0.8 per nm²; no bond to the surface; its class is unchecked against measurements", "r²SCAN+rVV10": -0.27, "rev-vdW-DF2": -0.24, "RPBE-D3": -0.27, "HSE06-D3": -0.31, "ωB97M-V": -0.29}, {"member": "SiMe4", "note": "0.8 per nm²; no bond to the surface; its class is unchecked against measurements", "r²SCAN+rVV10": -0.28, "rev-vdW-DF2": -0.25, "RPBE-D3": -0.28, "HSE06-D3": -0.32, "ωB97M-V": -0.31}, {"member": "SiMe3Cl", "note": "0.8 per nm²; no bond to the surface; its class is unchecked against measurements", "r²SCAN+rVV10": -0.3, "rev-vdW-DF2": -0.27, "RPBE-D3": -0.28, "HSE06-D3": -0.35, "ωB97M-V": -0.33}, {"member": "SiMe3(NMe2)", "note": "0.8 per nm²; no bond to the surface; its class is unchecked against measurements", "r²SCAN+rVV10": -0.5, "rev-vdW-DF2": -0.5, "RPBE-D3": -0.47, "HSE06-D3": -0.49, "ωB97M-V": -0.47}, {"member": "SiMe3(NHSiMe3)", "note": "0.8 per nm²; no bond to the surface; its class is unchecked against measurements", "r²SCAN+rVV10": -0.49, "rev-vdW-DF2": -0.45, "RPBE-D3": -0.47, "HSE06-D3": -0.55, "ωB97M-V": -0.53}], "agreement": {"margin": 0.05, "all methods": {"on_each_member's_sign": {"agree": 5, "disagree": 0}, "on_each_pair's_order": {"agree": 6, "disagree": 0, "too_close_to_tell": 4}}, "rev-vdW-DF2 against r²SCAN+rVV10": {"on_each_member's_sign": {"agree": 5, "disagree": 0}, "on_each_pair's_order": {"agree": 6, "disagree": 0, "too_close_to_tell": 4}, "mean_difference": 0.026, "mean_absolute_difference_as_percent_of_the_mean_size": 7.1, "mean_absolute_difference_in_changes_between_members_as_percent_of_their_mean_size": 11.9}, "RPBE-D3 against r²SCAN+rVV10": {"on_each_member's_sign": {"agree": 5, "disagree": 0}, "on_each_pair's_order": {"agree": 6, "disagree": 0, "too_close_to_tell": 4}, "mean_difference": 0.014, "mean_absolute_difference_as_percent_of_the_mean_size": 3.8, "mean_absolute_difference_in_changes_between_members_as_percent_of_their_mean_size": 11.9}, "HSE06-D3 against r²SCAN+rVV10": {"on_each_member's_sign": {"agree": 5, "disagree": 0}, "on_each_pair's_order": {"agree": 6, "disagree": 0, "too_close_to_tell": 4}, "mean_difference": -0.036, "mean_absolute_difference_as_percent_of_the_mean_size": 10.9, "mean_absolute_difference_in_changes_between_members_as_percent_of_their_mean_size": 22.4}, "ωB97M-V against r²SCAN+rVV10": {"on_each_member's_sign": {"agree": 5, "disagree": 0}, "on_each_pair's_order": {"agree": 6, "disagree": 0, "too_close_to_tell": 4}, "mean_difference": -0.018, "mean_absolute_difference_as_percent_of_the_mean_size": 8.2, "mean_absolute_difference_in_changes_between_members_as_percent_of_their_mean_size": 22.4}}}]}